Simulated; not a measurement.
{"subject": "Segregation of V to the Σ5 (310)[001] symmetric tilt boundary of Cu (fcc)", "series": ["Guests at the Σ5 (310)[001] symmetric tilt boundary of Cu (fcc), in which the guest changes", "V at the grain boundaries of Cu (fcc), in which the boundary changes", "V at the Σ5 (310)[001] symmetric tilt boundary of fcc metals, in which the host changes"], "method": "Plane-wave PAW r²SCAN, at a cutoff of 450 eV, with no spin–orbit coupling, zero-point energy or entropy. The periodic cell has 160 sites and one guest for every 0.81 nm² of the boundary, 9.1 Å from its images. Its size is fixed, and its second boundary, whose atoms are held, is 11.6 Å away. The learned potential PET-MAD proposed forms at the boundary from 22 starts. r²SCAN relaxed 7 of those forms, mostly the likeliest to be lowest. The perfect crystal, in a cell of 108 sites, was searched likewise. The starts had the guest both on sites and in holes, and an atom that it replaces goes to the perfect crystal. A guest beside a vacancy wasn't tried, and a large one may lie lower there. Relaxations ran to 0.015 eV/Å, looser than the program's default, on 4 k-points with a Gaussian smearing of 0.25 eV. Each energy is a single point on 32 k-points, at a smearing of 0.15 eV, with a search for lower electronic states, extrapolated to no smearing. In those the program solves a few k-points and interpolates to the rest, which isn't its default, and the search's trials take a coarser mesh. The other cells' meshes are about as dense. The other methods are such single points on r²SCAN's lowest structures, scaled to their own volume of Cu: PBEsol (360 eV, lengths × 0.9964) and RPBE (360 eV, lengths × 1.0269). Neighbours are an element's atoms up to 1.25 times as far as its nearest. A segregation energy is a form's energy less that of the guest's lowest form in the perfect crystal, so a negative one means that the boundary binds it. Whether the guest would dissolve or precipitate isn't tested.", "known_errors": "In our tests on 14 cases in metals, twice the area moved the lowest segregation energy by 0.04 eV on average (6% of the mean size, and at most 0.20 eV), and the change in the work of separation by 0.05 eV on average (5% of the mean size, and at most 0.39 eV). Harder searches on other potentials found a form over 0.05 eV lower, in the bulk or at the boundary, in none of 40 random cases, and on the faces in 1 of 40.", "lab_check": "This sort missed its lab check, of segregation energies in metals. Differences between guests' enthalpies in one metal were off by 0.43 eV, or 139% of their measured size. The median of three of our higher-energy boundaries stood for a polycrystal. Ours is the lowest site's energy at 0 K, while a measurement is made hot, and averages over many sites.", "clean_boundary": {"method": "r²SCAN", "crystal": "fcc", "sigma": 5, "disorientation_deg": 36.87, "energy_J_m2": 0.972, "excess_volume_A": 0.33, "work_of_separation_J_m2": 2.82, "roomiest_hole_radius_A": 2.03, "roomiest_hole_radius_in_the_bulk_A": 1.79, "repeat_in_coincidence_cells": 1, "found_by": "A search of 1,189 trials on interatomic potentials, ranked by the learned PET-MAD, varied the grains' slide, the boundary's number of atoms and its repeat, at the crystal's composition. r²SCAN relaxed the lowest candidates, and this is the lowest of those that ended soundly, or the simplest that ties with it."}, "in_the_perfect_crystal": [{"form": "in place of Cu", "r²SCAN": {"site_without_the_guest": {"neighbours": "12 Cu at a mean 2.53 Å", "Voronoi_volume_A3": 11.4}, "guest_to_neighbours_A": {"Cu": [2.56, 2.56, 2.56, 2.56, 2.56, 2.56, 2.56, 2.56, 2.56, 2.56, 2.56, 2.56]}, "guest_Voronoi_volume_A3": 11.9, "largest_move_of_the_host_A": 0.03, "guest_Bader_charge_e": 1.01, "guest_Hirshfeld_moment_muB": 2.01}, "PBEsol": {"guest_Hirshfeld_moment_muB": 1.49}, "RPBE": {"guest_Hirshfeld_moment_muB": 1.96}}], "at_the_boundary": [{"form": "in place of Cu, on the plane (the roomiest site)", "such_places_per_nm2": 4.95, "r²SCAN": {"site_without_the_guest": {"neighbours": "14 Cu at a mean 2.75 Å", "Voronoi_volume_A3": 14.1}, "guest_to_neighbours_A": {"Cu": [2.65, 2.65, 2.69, 2.69, 2.69, 2.69, 2.83, 2.83, 2.84, 2.84, 2.85, 2.85, 2.87, 2.87]}, "guest_Voronoi_volume_A3": 14.7, "largest_move_of_the_host_A": 0.07, "guest_Bader_charge_e": 1.07, "guest_Hirshfeld_moment_muB": 2.43, "segregation_energy_eV": -0.65}, "PBEsol": {"guest_Hirshfeld_moment_muB": 2.07}, "RPBE": {"guest_Hirshfeld_moment_muB": 2.43}}, {"form": "on a site of Cu, whose atom it has pushed into a hole, on the plane", "such_places_per_nm2": 4.95, "r²SCAN": {"site_without_the_guest": {"neighbours": "14 Cu at a mean 2.75 Å", "Voronoi_volume_A3": 14.1}, "guest_to_neighbours_A": {"Cu": [2.61, 2.63, 2.63, 2.64, 2.67, 2.67, 2.81, 2.81, 2.82, 2.83, 2.85, 2.85, 2.95, 2.95]}, "guest_Voronoi_volume_A3": 14.4, "largest_move_of_the_host_but_for_the_pushed_atom_A": 0.36, "guest_Bader_charge_e": 1.07, "guest_Hirshfeld_moment_muB": 2.39, "segregation_energy_eV": -0.26}}, {"form": "in place of Cu, 1.6 Å from the plane", "such_places_per_nm2": 9.89, "r²SCAN": {"site_without_the_guest": {"neighbours": "11 Cu at a mean 2.54 Å", "Voronoi_volume_A3": 12.2}, "guest_to_neighbours_A": {"Cu": [2.47, 2.47, 2.56, 2.56, 2.6, 2.61, 2.62, 2.65, 2.65, 2.66, 2.8, 2.95]}, "guest_Voronoi_volume_A3": 13.1, "largest_move_of_the_host_A": 0.13, "guest_Bader_charge_e": 1.04, "guest_Hirshfeld_moment_muB": 2.2, "segregation_energy_eV": -0.13}}, {"form": "in place of Cu, 2.1 Å from the plane", "such_places_per_nm2": 9.89, "r²SCAN": {"site_without_the_guest": {"neighbours": "12 Cu at a mean 2.56 Å", "Voronoi_volume_A3": 11.8}, "guest_to_neighbours_A": {"Cu": [2.46, 2.48, 2.56, 2.56, 2.57, 2.58, 2.6, 2.6, 2.62, 2.63, 2.78, 2.79]}, "guest_Voronoi_volume_A3": 12.4, "largest_move_of_the_host_A": 0.1, "guest_Bader_charge_e": 1.02, "guest_Hirshfeld_moment_muB": 2.05, "segregation_energy_eV": -0.11}}, {"form": "in place of Cu, 2.7 Å from the plane", "such_places_per_nm2": 9.89, "r²SCAN": {"site_without_the_guest": {"neighbours": "12 Cu at a mean 2.55 Å", "Voronoi_volume_A3": 11.6}, "guest_to_neighbours_A": {"Cu": [2.48, 2.48, 2.54, 2.54, 2.55, 2.58, 2.58, 2.58, 2.6, 2.6, 2.61, 2.81]}, "guest_Voronoi_volume_A3": 12.1, "largest_move_of_the_host_A": 0.09, "guest_Bader_charge_e": 1.01, "guest_Hirshfeld_moment_muB": 1.98, "segregation_energy_eV": -0.05}}, {"form": "in place of Cu, 3.3 Å from the plane", "such_places_per_nm2": 9.89, "r²SCAN": {"site_without_the_guest": {"neighbours": "12 Cu at a mean 2.53 Å", "Voronoi_volume_A3": 11.4}, "guest_to_neighbours_A": {"Cu": [2.49, 2.55, 2.55, 2.56, 2.56, 2.56, 2.57, 2.57, 2.58, 2.58, 2.59, 2.59]}, "guest_Voronoi_volume_A3": 11.9, "largest_move_of_the_host_A": 0.07, "guest_Bader_charge_e": 1.03, "guest_Hirshfeld_moment_muB": 1.96, "segregation_energy_eV": 0.0}}, {"form": "in place of Cu, on the plane (the tightest site)", "such_places_per_nm2": 4.95, "r²SCAN": {"site_without_the_guest": {"neighbours": "10 Cu at a mean 2.47 Å", "Voronoi_volume_A3": 11.4}, "guest_to_neighbours_A": {"Cu": [2.48, 2.48, 2.5, 2.5, 2.5, 2.5, 2.58, 2.58, 2.62, 2.63]}, "guest_Voronoi_volume_A3": 12.4, "largest_move_of_the_host_A": 0.1, "guest_Bader_charge_e": 0.92, "guest_Hirshfeld_moment_muB": 2.18, "segregation_energy_eV": 0.37}}], "lowest_form": {"segregation_energy_eV": {"r²SCAN": -0.65, "PBEsol": -0.52, "RPBE": -0.46}, "agreement": "The methods agree on the sign. In r²SCAN, PBEsol and RPBE the boundary binds the guest. They span 0.19 eV, or 29% of the largest."}, "cohesion": {"method": "The cell is parted at the weakest cut that was found for the clean boundary (others may be as weak) by 13 Å of vacuum, with a dipole correction, and relaxed. The change in the work of separation is the guest's energy on the faces less that in its lowest form at the boundary (Rice and Wang's measure), so a positive one strengthens it and a negative one embrittles it. This is ideal brittle parting, with no plasticity, and it matters only as far as the guest gathers there. r²SCAN relaxed 7 of the potential's forms on the faces.", "lab_check": "This sort passed its lab check, of the sign of a guest's effect on cohesion in metals. Most of those measurements are loose, and the size of the change is unchecked.", "with_the_guest_in_its_lowest_form_on_or_just_under_either_face": {"form": "in place of Cu, 2.1 Å beneath the outermost plane of a face", "r²SCAN": {"site_without_the_guest": {"neighbours": "12 Cu at a mean 2.52 Å", "Voronoi_volume_A3": 11.2}, "guest_to_neighbours_A": {"Cu": [2.43, 2.51, 2.51, 2.56, 2.56, 2.56, 2.57, 2.57, 2.57, 2.58, 2.59, 2.6]}, "guest_Voronoi_volume_A3": 11.7, "largest_move_of_the_host_A": 0.09, "guest_Bader_charge_e": 1.03, "guest_Hirshfeld_moment_muB": 1.89, "change_in_work_function_eV": -0.06, "segregation_energy_eV": -0.14}, "PBEsol": {"guest_Hirshfeld_moment_muB": 0.98}, "RPBE": {"guest_Hirshfeld_moment_muB": 1.74}, "change_in_work_of_separation_eV_per_guest": {"r²SCAN": 0.51, "PBEsol": 0.31, "RPBE": 0.3}, "at_this_coverage": {"r²SCAN": {"J_m2": 0.1, "percent_of_the_clean_work": 3.6}}, "agreement": "The methods agree on the sign. In r²SCAN, PBEsol and RPBE it raises the work of separation of the boundary. They span 0.21 eV, or 41% of the largest."}, "with_the_guest_left_where_that_cut_finds_it": {"form": "in place of Cu, 0.3 Å beneath the outermost plane of a face", "r²SCAN": {"site_without_the_guest": {"neighbours": "8 Cu at a mean 2.49 Å"}, "guest_to_neighbours_A": {"Cu": [2.58, 2.59, 2.61, 2.61, 2.63, 2.63, 2.63, 2.69]}, "largest_move_of_the_host_A": 0.11, "guest_Bader_charge_e": 0.91, "guest_Hirshfeld_moment_muB": 2.72, "change_in_work_function_eV": -0.12, "segregation_energy_eV": 0.07}, "PBEsol": {"guest_Hirshfeld_moment_muB": 2.59}, "RPBE": {"guest_Hirshfeld_moment_muB": 2.82}, "change_in_work_of_separation_eV_per_guest": {"r²SCAN": 0.73, "PBEsol": 0.91, "RPBE": 0.84}, "at_this_coverage": {"r²SCAN": {"J_m2": 0.14, "percent_of_the_clean_work": 5.1}}, "agreement": "The methods agree on the sign. In r²SCAN, PBEsol and RPBE it raises the work of this parting, which isn't the easiest. They span 0.18 eV, or 20% of the largest."}}, "structure": {"about": "The lowest form at the boundary, relaxed in r²SCAN, in Å, from the guest outwards. The boundary is normal to z.", "cell": [[7.151, 5.654, 0.0], [-7.151, 5.654, 0.0], [0.0, 0.0, 23.268]], "atoms": "V 0.00 0.00 0.00; Cu -1.82 -1.93 0.00; Cu 1.82 -1.93 0.00; Cu 1.83 1.58 -1.16; Cu 1.84 1.58 1.16; Cu -1.84 1.58 1.16; Cu -1.84 1.58 -1.16; Cu 1.79 -0.67 2.09; Cu -1.79 -0.67 2.09; Cu 1.79 -0.67 -2.10; Cu -1.79 -0.67 -2.10; Cu 0.00 -2.40 1.55; Cu 0.00 -2.40 -1.55; Cu 0.00 1.00 2.69; Cu 0.00 1.00 -2.70; Cu 3.52 -0.04 0.00; Cu -3.53 -0.03 0.00; Cu 0.00 3.26 1.53; Cu 0.00 3.26 -1.54; Cu 0.00 -1.25 3.82; Cu 0.00 -1.25 -3.82; Cu 1.82 3.81 0.00; Cu -1.83 3.81 0.00; Cu 3.56 -2.37 1.60; Cu -3.57 -2.37 1.60; Cu 3.56 -2.37 -1.61; Cu -3.57 -2.37 -1.61; Cu 3.58 0.98 2.73; Cu 3.58 0.98 -2.73; Cu -3.58 0.98 2.73; Cu -3.59 0.98 -2.74; Cu 1.78 2.72 3.31; Cu -1.79 2.72 3.31; Cu 1.78 2.72 -3.31; Cu -1.79 2.72 -3.31; Cu -1.80 -4.13 -1.15; Cu -1.80 -4.13 1.15; Cu 1.80 -4.13 1.15; Cu 1.80 -4.13 -1.15; Cu 1.78 -2.94 3.29; Cu -1.78 -2.94 3.29; Cu 1.78 -2.94 -3.30; Cu 1.78 0.43 4.39; Cu -1.78 -2.94 -3.30; Cu -1.79 0.43 4.39; Cu 1.78 0.43 -4.40; Cu -1.79 0.43 -4.40; Cu 3.57 -1.26 3.84; Cu -3.58 -1.26 3.84; Cu 3.57 -1.26 -3.85; Cu -3.58 -1.26 -3.85; Cu 0.00 -4.68 2.71; Cu 0.00 -4.68 -2.71; Cu 0.00 2.13 4.98; Cu 0.00 2.13 -4.99; Cu 0.00 5.61 0.00; Cu 5.37 -0.69 2.11; Cu 5.37 -0.69 -2.12; Cu -5.37 -0.69 2.12; Cu -5.37 -0.69 -2.12; Cu 0.00 4.39 3.83; Cu 0.00 4.39 -3.84; Cu 0.00 -3.52 4.97; Cu 0.00 -0.14 6.09; Cu 0.00 -3.52 -4.98; Cu 1.78 -1.82 5.54; Cu -1.79 -1.82 5.54; Cu 0.00 -0.14 -6.10; Cu 1.78 -1.82 -5.54; Cu -1.79 -1.82 -5.54; Cu 3.58 2.13 4.98; Cu 3.57 2.13 -4.98; Cu -3.58 2.13 4.98; Cu -3.58 2.13 -4.98; Cu 5.37 0.43 4.40; Cu 5.37 0.43 -4.41; Cu -5.37 0.43 4.40; Cu -5.37 0.43 -4.41; Cu 1.78 3.83 5.55; Cu -1.79 3.83 5.55; Cu 1.78 3.83 -5.55; Cu -1.79 3.83 -5.55; Cu 3.57 -0.14 6.10; Cu 3.57 -0.14 -6.10; Cu -3.58 -0.14 6.10; Cu 1.78 1.56 6.66; Cu -1.79 1.56 6.66; Cu -3.58 -0.14 -6.10; Cu 1.78 1.56 -6.67; Cu -1.79 1.56 -6.67; Cu -0.01 -2.39 7.24; Cu -0.01 -2.39 -7.25; Cu -0.01 3.26 7.25; Cu -0.01 3.26 -7.25; Cu 1.78 -4.09 6.66; Cu -1.79 -4.09 6.66; Cu 1.78 -4.09 -6.67; Cu -1.79 -4.09 -6.67; Cu 1.78 -0.70 7.81; Cu -1.79 -0.70 7.81; Cu 1.78 -0.70 -7.81; Cu -1.79 -0.70 -7.81; Cu 0.00 5.52 6.10; Cu 0.00 5.52 -6.10; Cu 0.00 0.98 8.34; Cu -0.01 0.98 -8.34; Cu 3.57 -2.39 7.24; Cu 3.57 -2.39 -7.25; Cu -3.58 -2.39 7.24; Cu -3.58 -2.39 -7.25; Cu 3.57 0.98 8.34; Cu 3.57 0.98 -8.35; Cu -3.58 0.98 8.34; Cu -3.58 0.98 -8.35; Cu 5.36 -0.70 7.81; Cu 5.36 -0.70 -7.81; Cu -5.37 -0.70 7.81; Cu 1.78 2.72 8.93; Cu -1.80 2.72 8.93; Cu -5.37 -0.70 -7.81; Cu 1.78 2.72 -8.93; Cu -1.80 2.72 -8.93; Cu -0.01 -4.68 8.34; Cu 1.78 -2.94 8.93; Cu -0.01 -4.68 -8.35; Cu 1.78 -2.94 -8.93; Cu -1.79 -2.94 8.93; Cu -1.79 -2.94 -8.93; Cu -0.01 -1.28 9.53; Cu -0.01 -1.28 -9.54; Cu 1.78 0.42 10.07; Cu -1.79 0.42 10.07; Cu 1.78 0.42 -10.07; Cu -1.79 0.42 -10.07; Cu 3.57 -1.28 9.53; Cu 3.57 -1.28 -9.54; Cu -3.58 -1.28 9.53; Cu -3.58 -1.28 -9.54; Cu 0.00 4.38 9.54; Cu -0.01 4.38 -9.54; Cu -0.01 2.15 10.48; Cu -0.01 2.15 -10.49; Cu -0.01 -3.50 10.48; Cu -0.01 -3.50 -10.49; Cu 3.57 2.15 10.48; Cu 3.57 2.15 -10.49; Cu -3.58 2.15 10.48; Cu -3.58 2.15 -10.49; Cu 5.36 0.42 10.07; Cu 5.36 0.42 -10.07; Cu -5.37 0.42 10.07; Cu -5.37 0.42 -10.07; Cu -0.01 -0.09 11.63; Cu 1.78 -1.92 11.63; Cu -1.79 -1.92 11.63; Cu 3.57 -0.09 11.63; Cu -3.58 -0.08 11.63; Cu 1.78 3.73 11.63; Cu -1.79 3.73 11.63; Cu -0.01 5.57 11.63"}, "run_times": ["relaxations with the learned potential PET-MAD, which propose the guest's sites, 3 runs (108 to 160 atoms): 107 to 659 s each on 16 vCPUs (AMD EPYC).", "r²SCAN relaxation, 6 runs (108 to 160 atoms): 95 to 1,747 s each on 8 vCPUs (AMD EPYC, Intel Xeon).", "r²SCAN single point, with a search for lower electronic states, in the DFT code, 2 runs (108 atoms): 354 to 542 s each on 16 vCPUs (AMD EPYC).", "PBEsol stresses of the perfect crystal, for its lattice, in the DFT code (1 atoms): 4 s on 16 vCPUs (AMD EPYC).", "PBEsol single point, with a search for lower electronic states, in the DFT code, 2 runs (108 to 160 atoms): 303 to 970 s each on 16 vCPUs (AMD EPYC).", "PBEsol single point, with a search for lower electronic states, in the DFT code (108 atoms): 319 s on 8 vCPUs (AMD EPYC).", "RPBE stresses of the perfect crystal, for its lattice, in the DFT code (1 atoms): 5 s on 16 vCPUs (AMD EPYC).", "RPBE single point, with a search for lower electronic states, in the DFT code, 2 runs (108 to 160 atoms): 857 to 917 s each on 16 vCPUs (AMD EPYC, Intel Xeon Platinum 8488C).", "RPBE single point, with a search for lower electronic states, in the DFT code (108 atoms): 466 s on 8 vCPUs (AMD EPYC).", "r²SCAN relaxation, 8 runs (160 to 161 atoms): 147 to 772 s each on 16 vCPUs (AMD EPYC, Intel Xeon, Intel Xeon 6975P-C).", "r²SCAN single point, with a search for lower electronic states, in the DFT code, 2 runs (160 atoms): 67 to 87 s each on one H200.", "r²SCAN single point, with a search for lower electronic states, in the DFT code, 10 runs (160 to 161 atoms): 49 to 62 s each on one H100.", "PBEsol single point, with a search for lower electronic states, in the DFT code, 4 runs (160 atoms): 26 to 42 s each on one H100.", "RPBE single point, with a search for lower electronic states, in the DFT code, 3 runs (160 atoms): 34 to 40 s each on one H100.", "RPBE single point, with a search for lower electronic states, in the DFT code (160 atoms): 26 s on one H200.", "r²SCAN relaxation, 8 runs (160 to 161 atoms): 18 to 78 s each on one H100."]}